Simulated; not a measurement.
{"property": "binding of a point defect to a dislocation", "host": "Ta", "host_structure": "bcc", "dislocation": "⟨100⟩ edge dislocation", "burgers_vector": "⟨100⟩, 3.28 Å long", "line": "⟨011⟩", "glide_plane": "{011}", "defect": "interstitial N", "series": ["Interstitials at the ⟨100⟩ edge dislocation in Ta, by defect", "Interstitial N at the dislocations of Ta, by dislocation", "Interstitial N at the ⟨100⟩ edge dislocation in bcc elements, by host"], "definition": "The defect's energy in the perfect crystal less that at its best place found at the core, each over the same cell without it, so that a positive value means attraction. The defect is defined by the atoms added and removed, and may take any shape.", "cell": "A periodic cell of 408 atoms, 9.3 Å long along the line, has two straight dislocations of opposite sign. Each lies 19 Å from the nearest other, and the cell was strained to cancel its mean normal stresses across the line, which leaves shear stresses of up to 0.1 GPa. One dislocation takes the defect.", "method": "Plane-wave PAW DFT in our DFT code, at 0 K, with no vibrations or spin–orbit coupling. Every run has a cutoff of 330 eV (the middle of its fade, and below the program's default for many elements), with our DFT code's larger frozen core for Ta, and Gaussian smearing of 0.25 eV. PBEsol relaxed the structures, at its own lattice. The values in r²SCAN and RPBE are single points on those, scaled to each one's own volume. Each supercell's energy follows our DFT code's search for lower electronic states, magnetic ones included. The reference is a perfect supercell of 252 atoms with the same length along the line. Forces are under 0.02 eV/Å, with the atoms over 11 Å across the line from the defect held, on a 1×1×2 k-mesh that is shifted by a quarter step. Half-shifted meshes of 2×2×7 and 3×3×7 in the two cells, run from the same moments with no new search, change PBEsol's binding by +0.03 eV, which is added to each method's value. They also decide between places within 0.08 eV.", "search": "At the core the learned potential PET-MAD made 88 relaxations, from unlike hollows and other places and from random leaps. DFT relaxed 4 structures: the lowest of those. The perfect crystal was searched likewise, with 1 in DFT.", "known_errors": "This kind of calculation narrowly missed its check against measurements. r²SCAN gave 9 of 13 bindings within a factor of 1.5 (median error 18%), while H in Al, N in Fe, O in Ta and Ag in Al were 36 to 70% too weak. Differences between like cases had 13 of 16 signs right, but a median error of 53%, where 50% was allowed. That covers only the hosts Al, Fe, Ni, Cu, Ag, Ta and W. In a test with embedded-atom potentials, this cell bound a vacancy 25% more strongly in W and 1% more strongly in Fe than a cell over twice as wide. In 5 DFT repeats, a line at least half as long again changed the binding by 0.015 eV (3%) on average. In 11 random cases, a search twice as wide and from another seed changed none by over 0.03 eV (3%). On nine bindings in Al, Cu, Mo and W, eight of them in smaller cells, r²SCAN in VASP differed by 0.012 eV (2%) on average, and by at most 0.035 eV (9%). On 27 in Al, Nb and Ta it differed by 0.029 eV (4%) on average, and most for Fe, whose moments differed too: by 0.12 eV (14%) in Ta, and by 0.23 eV in Nb, where our DFT code found no binding. In 58 tests of r²SCAN, PBEsol and RPBE on small cells, these settings gave forces within 0.5% of those at 600 eV with the default cores.", "binding_energy_eV": {"PBEsol": 0.62, "r²SCAN": 0.52, "RPBE": 0.53}, "agreement": "All find attraction. They span 0.10 eV, or 18% of their mean size.", "by_place": {"about": "PBEsol's binding at each unlike place that it relaxed, on the relaxations' mesh, plus the finer meshes' change of the best place's binding. So the other rows can be 0.1 eV off.", "columns": ["x from the core's middle (Å)", "y", "the clean site's volume (% over the crystal's)", "nearest atoms", "binding (eV)"], "rows": [[-3.2, 3.9, 4.0, "6 Ta at 2.10–2.22 Å", 0.62], [-1.4, 3.8, 7.8, "6 Ta at 2.08–2.23 Å", 0.57], [2.5, 1.6, 7.2, "6 Ta at 2.11–2.23 Å", 0.49], [0.4, 1.3, 12.6, "7 Ta at 2.12–2.48 Å", 0.23]]}, "structures_in_PBEsol": {"about": "Of the main states. Atoms are given in Å from the guest, with z along the line, and at the core y normal to {011}. The crystal's nearest neighbours are 2.84 Å apart. An interstitial's clean site is the six nearest atoms of the clean cell. A Löwdin charge depends on its basis, and suits only a comparison of the two places.", "clean_core": {"atoms_unlike_the_crystal's_by_common_neighbour_analysis_in_4.64_ang_of_line": {"other": 10}}, "at_the_core": {"ang_from_the_core's_middle": 5.1, "side": "away from the extra half-plane (stretched)", "clean_site's_Voronoi_volume_percent_over_the_crystal's": 4.0, "nearest_atoms": "6 Ta at 2.10–2.22 Å", "host_atoms_that_moved_over_0.3_bonds": 0, "Lowdin_charge_e": -0.6, "moment_added_to_the_cell_muB": 0.0, "atoms": ["N 0.00 0.00 0.00", "Ta 2.08 -0.33 0.00", "Ta -2.09 0.23 0.00", "Ta 0.23 2.11 0.00", "Ta -0.44 -2.10 0.00", "Ta -0.01 -0.01 2.22", "Ta -0.01 -0.01 -2.22", "Ta 1.46 -2.27 -2.34", "Ta 1.46 -2.27 2.34", "Ta -1.64 2.30 -2.32", "Ta -1.64 2.30 2.32", "Ta 1.97 2.03 2.33", "Ta 1.97 2.03 -2.33", "Ta -2.08 -2.04 2.33", "Ta -2.08 -2.04 -2.32", "Ta 3.67 2.01 0.00"]}, "in_the_perfect_crystal": {"nearest_atoms": "6 Ta at 2.02–2.21 Å", "host_atoms_that_moved_over_0.3_bonds": 0, "Lowdin_charge_e": -0.58, "moment_added_to_the_cell_muB": 0.0, "atoms": ["N 0.00 0.00 0.00", "Ta 0.00 1.43 -1.43", "Ta 0.00 -1.43 1.43", "Ta -1.57 1.11 1.09", "Ta 1.57 -1.11 -1.09", "Ta -1.57 -1.11 -1.10", "Ta 1.57 1.11 1.10", "Ta 0.00 -1.15 -3.46", "Ta 0.00 1.15 3.46", "Ta 0.00 -3.50 -1.11", "Ta 0.00 3.50 1.11", "Ta -3.28 -1.18 1.18", "Ta -3.28 1.18 -1.19", "Ta 3.28 1.18 -1.18", "Ta 3.28 -1.18 1.19", "Ta 1.68 1.18 -3.56", "Ta -1.68 -1.18 3.56", "Ta -1.68 1.18 -3.56", "Ta 1.68 -1.18 3.56", "Ta -1.68 3.56 -1.20", "Ta 1.68 3.57 -1.20", "Ta -1.68 -3.57 1.20", "Ta 1.68 -3.56 1.21"]}}, "run_times": ["PBEsol relaxation of the host alone in the dipole's cell, with a search for lower electronic states, in our DFT code (408 atoms): 94 s on one H100.", "a search of a defect's sites and shapes, with the learned potential PET-MAD, 2 runs (252 to 408 atoms): 227 to 294 s each on 16 vCPUs (AMD EPYC).", "PBEsol relaxation of the defect in the dipole's cell, with a search for lower electronic states, in our DFT code, 4 runs (409 atoms): 94 to 96 s each on one H100.", "PBEsol single point of the host alone in the dipole's cell, on a finer mesh, in our DFT code (408 atoms): 31 s on one H100.", "PBEsol single point of the defect in the dipole's cell, on a finer mesh, in our DFT code, 2 runs (409 atoms): 32 to 33 s each on one H100.", "r²SCAN single point of the defect in the dipole's cell, with a search for lower electronic states, in our DFT code (409 atoms): 136 s on one H100.", "r²SCAN single point of the host alone in the dipole's cell, with a search for lower electronic states, in our DFT code (408 atoms): 131 s on one H100.", "RPBE single point of the defect in the dipole's cell, with a search for lower electronic states, in our DFT code (409 atoms): 71 s on one H100.", "RPBE single point of the host alone in the dipole's cell, with a search for lower electronic states, in our DFT code (408 atoms): 87 s on one H100.", "PBEsol relaxation of the host alone in the perfect supercell, with a search for lower electronic states, in our DFT code (252 atoms): 33 s on one H100.", "PBEsol relaxation of the defect in the perfect supercell, with a search for lower electronic states, in our DFT code (253 atoms): 36 s on one H100.", "PBEsol single point of the host alone in the perfect supercell, on a finer mesh, in our DFT code (252 atoms): 27 s on one H100.", "PBEsol single point of the defect in the perfect supercell, on a finer mesh, in our DFT code (253 atoms): 24 s on one H100.", "r²SCAN single point of the defect in the perfect supercell, with a search for lower electronic states, in our DFT code (253 atoms): 56 s on one H100.", "r²SCAN single point of the host alone in the perfect supercell, with a search for lower electronic states, in our DFT code (252 atoms): 57 s on one H100.", "RPBE single point of the defect in the perfect supercell, with a search for lower electronic states, in our DFT code (253 atoms): 32 s on one H100.", "RPBE single point of the host alone in the perfect supercell, with a search for lower electronic states, in our DFT code (252 atoms): 38 s on one H100."]}